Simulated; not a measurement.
{"series": "Competing phases: perovskite BaTiO₃ with n times 1 Bi for Ba and 1 Sc for Ti, with its cations in a quasi-random order, stress-free", "what_changes": "the share", "about": "These values are gathered from the members' own records, and the series may have further members that aren't given here. A pair of members is compared in the methods that have both. The methods disagree on it if two put it in opposite orders, each by more than any stated margin, and it's otherwise too close to tell if one is within that margin. Signs are counted likewise. A percentage is null where the mean size is within the margin. Agreement between methods doesn't show that they're right.", "quantities": [{"quantity": "its energy over the compounds into which it could split, in meV per formula unit", "methods_and_checks": ["DFT in VASP at 0 K, in small ordered cells, from structures that the learned potential PET-MAD proposed. Each functional has its own relaxations, but for HSE06, which is on the r²SCAN+rVV10 structures. For such cells it has no check against measurements. A doped cell is one arrangement in one shape of cell, either of which can decide the sign of a change."], "members": [{"member": "n = 1 in 8 formula units, Ba₇BiTi₇ScO₂₄", "note": "The perovskite BiScO₃ cell ends in another form in the LDA than in r²SCAN+rVV10 and PBEsol, so their values are for different structures, in which some distances differ by about 0.6 Å or more, even at one volume.", "r²SCAN+rVV10": 15.0, "PBEsol": 26.4, "LDA": 33.4, "HSE06": 7.8}, {"member": "n = 2 in 8 formula units, Ba₆Bi₂Ti₆Sc₂O₂₄", "note": "As the cell repeats, its added Bi and Sc atoms form endless rows of sites under 4 Å apart. The perovskite BiScO₃ cell ends in another form in the LDA than in r²SCAN+rVV10 and PBEsol, so their values are for different structures, in which some distances differ by about 0.6 Å or more, even at one volume.", "r²SCAN+rVV10": 30.5, "PBEsol": 54.9, "LDA": 71.7, "HSE06": 5.2}, {"member": "n = 4 in 8 formula units, Ba₄Bi₄Ti₄Sc₄O₂₄", "note": "As the cell repeats, its added Bi and Sc atoms form an endless network of sites under 4 Å apart. The perovskite BiScO₃ cell ends in another form in the LDA than in r²SCAN+rVV10 and PBEsol, so their values are for different structures, in which some distances differ by about 0.6 Å or more, even at one volume.", "r²SCAN+rVV10": 82.9, "PBEsol": 103.2, "LDA": 125.6, "HSE06": 53.2}], "agreement": {"margin": 1.5, "all methods": {"on_each_member's_sign": {"agree": 3, "disagree": 0}, "on_each_pair's_order": {"agree": 2, "disagree": 1}}, "PBEsol against r²SCAN+rVV10": {"on_each_member's_sign": {"agree": 3, "disagree": 0}, "on_each_pair's_order": {"agree": 3, "disagree": 0}, "mean_difference": 18.7, "mean_absolute_difference_as_percent_of_the_mean_size": 43.7, "mean_absolute_difference_in_changes_between_members_as_percent_of_their_mean_size": 19.1}, "LDA against r²SCAN+rVV10": {"on_each_member's_sign": {"agree": 3, "disagree": 0}, "on_each_pair's_order": {"agree": 3, "disagree": 0}, "mean_difference": 34.1, "mean_absolute_difference_as_percent_of_the_mean_size": 79.7, "mean_absolute_difference_in_changes_between_members_as_percent_of_their_mean_size": 35.8}, "HSE06 against r²SCAN+rVV10": {"on_each_member's_sign": {"agree": 3, "disagree": 0}, "on_each_pair's_order": {"agree": 2, "disagree": 1}, "mean_difference": -20.7, "mean_absolute_difference_as_percent_of_the_mean_size": 48.4, "mean_absolute_difference_in_changes_between_members_as_percent_of_their_mean_size": 33.1}}}]}